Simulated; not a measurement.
{"formula": "K2Tl4O7", "space_group": "P-31m", "property": "band gap", "method": {"name": "HSE06, without phonons or spin–orbit coupling, but for the values that name the coupling", "program": "dft", "known_error": "In our tests on 150 semiconductors to which it gave 1 to 4 eV, HSE06 missed the measured gap by 0.3 eV on average, and was up to about 1 eV too narrow in ionic ones."}, "notes": ["The change that spin–orbit coupling makes to the gap is from HSE06 made self-consistent with it."], "values": {"band_gap_eV": 1.17, "gap_type": "indirect", "valence_top_at": "A", "conduction_bottom_at": "Γ", "least_direct_gap_eV": 1.22, "least_direct_gap_at": "Γ", "band_gap_with_spin_orbit_eV": 1.13, "least_direct_gap_with_spin_orbit_eV": 1.18}, "structure": {"cell": {"a": 5.841, "c": 7.38}, "sites": [["K", "2c", "1/3", "2/3", 0], ["Tl", "2d", "1/3", "2/3", 0.5], ["Tl", "2e", 0, 0, 0.2826], ["O", "1a", 0, 0, 0], ["O", "6k", 0.3672, 0, 0.3211]], "relaxed_in": "r²SCAN", "starting_structure": "a guess, made by putting other elements into a structure that a learned potential had relaxed, and scaling its cell"}, "ground_state": {"method": "r²SCAN", "program": "dft", "energy_above_hull_meV_per_atom": 64, "band_gap_eV": 0.42, "band_gap_with_spin_orbit_eV": 0.37, "magnetic_order": "none"}, "notes_on_the_results": {"notes": ["The coupling changes the ground state's gap by at most a third, and on average narrows its direct gaps by under a third of the least one, so the bands are taken not to be inverted by it."]}, "run_times": {"this_property": ["HSE06 single point with band energies, 2 runs (13 atoms): 27 s (4×4×4 k-mesh, bands at 1 k-point) and 31 s (81 k-points, bands at 4 k-points) on 16 vCPUs (Intel Xeon).", "HSE06+SOC single point (13 atoms, 4×4×4 k-mesh): 1.9 min on 16 vCPUs (Intel Xeon).", "Together these used 46 vCPU-minutes."]}}